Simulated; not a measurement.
{"formula": "Cs2KGdI6", "space_group": "Fm-3m", "property": "magnetocrystalline anisotropy and orbital moments", "method": {"name": "r²SCAN with spin–orbit coupling, by second variation with a local stand-in for r²SCAN's exchange–correlation kernel in the spins' response", "program": "dft", "known_error": "We haven't tested its orbital moments against measurements."}, "notes": ["These values belong to the calculated collinear order, which may well not be the real one, and another order would have others.", "The crystal and its order are cubic, so to second order in the coupling no direction is favoured. The fourth-order constant that is left isn't calculated.", "Orbital moments are means over a site's atoms, within atomic spheres, in second variation, and positive where parallel to the atom's spin.", "The finest k-mesh has 27 points, with 264 empty bands and a smearing of 0.05 eV.", "The remaining notes are on the crystal's structure and ground state.", "The gap of a halide in r²SCAN+rVV10 is typically 25 to 35% too narrow, by our tests.", "With spin–orbit coupling a gap in r²SCAN+rVV10 is usually too narrow, so it needn't be nearer the real one than the gap without.", "r²SCAN+rVV10 can choose the wrong magnetic order, or give one to a crystal that really has none."], "caution": "The crystal's structure or ground state is in some doubt; see the notes after the results.", "structure": {"cell": {"a": 12.562}, "sites": [["Cs", "8c", 0.25, 0.25, 0.25], ["K", "4a", 0, 0, 0], ["Gd", "4b", 0.5, 0.5, 0.5], ["I", "24e", 0.2599, 0, 0]], "relaxed_in": "r²SCAN+rVV10", "starting_structure": "a guess, made by putting other elements into another crystal's structure, and relaxing or resizing it with learned potentials"}, "values": {"anisotropy_constant_MJ_per_m3": null, "spin_magnetisation_T": 0.16, "orbital_moments_μB": {"spins along a": {"Gd": 0.023}}}, "ground_state": {"method": "r²SCAN+rVV10", "program": "dft", "energy_above_hull_meV_per_atom": 49, "magnetic_order": "ferromagnetic", "kind_of_order_is_decided_in_this_method": false}, "notes_on_the_results": {"notes": ["Spin–orbit coupling is added to the collinear state by second variation. In r²SCAN the spin moments within atomic spheres are Gd 7.00 μB. Without spin–orbit coupling, and on a rough k-mesh, the gap is about 2.8 eV.", "The remaining notes are on the crystal's structure and ground state.", "The magnetic order is undecided, since the lowest states are too close to rank with confidence. The spins lie 8.9 Å or more apart and hardly couple, so they would be paramagnetic at all but the lowest temperatures."]}, "run_times": {"this_property": ["r²SCAN single point with force-theorem magnetic anisotropy (10 atoms, 3×3×3 k-mesh, spin-polarised): 2.0 min on 4 vCPUs (Intel Xeon)."]}}